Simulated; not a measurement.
{"series": "Thermal ALD on θ-CuAl₂(101) with Al(C2H5)3", "what_changes": "the metal's precursor", "about": "These values are gathered from the members' own records, and the series may have further members that aren't given here. A pair of members is compared in the methods that have both. The methods disagree on it if two put it in opposite orders, each by more than any stated margin, and it's otherwise too close to tell if one is within that margin. Signs are counted likewise. A percentage is null where the mean size is within the margin. Agreement between methods doesn't show that they're right.", "quantities": [{"quantity": "the lowest temperature at which the film grows, limited or not, in K", "methods_and_checks": ["Our own mean-field simulations of thermal ALD on one face of the film, every 25 °C from 50 to 650 °C, with rate constants from plane-wave DFT: rev-vdW-DF2's structures and vibrations, and each functional's single points. Doses are 10 Pa of the precursor for 2 s and 100 Pa of each co-reactant for 10 s. optB88-vdW is close kin to rev-vdW-DF2, and RPBE has no dispersion, which can give a molecule a false barrier to landing. The model has only the film's own surface and buries free carbon only where a quantity says so, so it can miss the decomposition that ends a real window. It assumes that by-products never return, so that an uphill cycle can run, that a dose of Si or B limits itself, and that just one layer of a compound film can react in a cycle, and mixes freely. It also assumes that H and a co-reactant's own species don't crowd the precursor's, though in DFT's layers they do. Many windows rest on that, so a note gives rev-vdW-DF2's value with shared crowding where it differs. Each cycle has its own list of steps, whose choice can change a carbon-bearing precursor's growth hundreds of times, and decide whether there is any. A full layer can jam, since a step's products need their whole size in it, which can give a false lack of growth. Growth can be very sensitive to those sizes: making one residue 7% smaller cut one cycle's a hundredfold, and giving fragments that differ only in H their own sizes, in place of one, moved some onsets by over 200 K, in several functionals alike. Growth counts as the film's where it's near its composition, the precursor doesn't go on depositing with its residues, and no one foreign solid stays favoured, with over one atom a nm² of its foreign elements on the face, through all the doses (in unlimited growth, the precursor's) of the last cycle, or of most of the last ones where they swing. One usually is after some dose, so a real film may be impure. Growth doesn't count as self-limited where a longer dose of the precursor, or of a co-reactant with Al or Zn, was found to raise the deposit steeply, to several layers. All four functionals put every checked deposition from a halide, a carbonyl or RuO4 too far uphill, by about half of its enthalpy's mean size, so a lack of growth, or etching, may be false even where they agree. This model missed our pass mark against published processes (70% of each outcome right, and temperatures within 50 K, better than guessing their median and 75% in order). So did an earlier version, whose cases guided its changes. It ran at its own doses, on flat faces, and is fitted to no case, but wasn't built blind to any. Growth counted, self-limited or not, at any temperature that the paper tried, unless one foreign solid stayed favoured. The figures are rev-vdW-DF2's. Its new cases are too few for a pass. Of 6 processes that grew the metal, it grew it in 3, but all of those are just old cases with one more dose. In 6 that grew an oxide or a nitride, it grew no metal, but nothing else either. For 7 precursors, its temperatures of decomposition were a mean 219 K from the published ones (42% of the absolute temperature; +162 K with its sign), or 120 K (23%; +40 K) if their carbon can become graphite, against 85 K for guessing their median. Many of the published ones are only upper bounds, and one is disputed. On the old cases, which are no test of the changes, it grew the metal in 19 of the 24 that did (RPBE in 4, and rev-vdW-DF2 in 2 if every adsorbate crowds every other), and wrongly in 3 of the 11 that didn't. It was off by 78 K (16%; +58 K) in 18 lowest reported temperatures of growth, against 47 K for guessing, and by 267 K (50%; +255 K) in 8 of decomposition, or 126 K (24%; +37 K) with graphite, against 86 K. Temperatures outside 50 to 650 °C count as those ends, and without graphite 9 of the 15 precursors didn't decompose below 650 °C. Most of the processes that grew the metal burn the ligands of Ru, Rh or Ir, and none confirms the model's growth from a chloride, or of a silicide or an aluminide. The model also missed our pass mark on published processes for Co, Cu, Ni, Pt, W and four nitrides, with no silicide or aluminide among them. They were listed beforehand, but the model was then changed after runs on closely related cycles, and a few weren't calculated. In rev-vdW-DF2 it grew the metal in 13 of 15 that did (7 if every adsorbate crowds every other, and 4 in RPBE), though two of those were only a Cu precursor's own decomposition. The count stayed at 13 until more of nitrogen's steps were added, which made it 14, but that came after these results had been seen, so the gain is no test. It grew the metal in just 2 of 12 more that had been set aside as poorer tests. It grew a conducting nitride in 2 of 10 that did, and only from 450 °C. Of 28 that gave an oxide, another nitride or nothing, it wrongly grew the conductor in 11 (4 with that crowding), and nothing in 14. With O₂ or O₃ as the only co-reactant, all 12 processes of Co, Cu, Ni and W really gave oxides, but it gave the metal in 7. It was off by a mean 122 K (23% of the absolute temperature; +89 K with its sign) in 11 lowest reported temperatures of growth, most of all on the nitrides, against 79 K for guessing their median. In 11 temperatures of decomposition, many only bounds and none on Cu or Ni, it was off by 264 K (51%; +264 K), or 135 K (26%; +84 K) with graphite, against 66 K. Those figures count as 650 °C the 2 that didn't grow below that, and the 7 that didn't decompose (1 with graphite)."], "members": [{"member": "Cu(P(CH3)3)(acac)", "note": "None up to 923 K in rev-vdW-DF2, r²SCAN+rVV10, optB88-vdW and RPBE. The cycles already deposit from 723 K in optB88-vdW (solid C), and only the favouring of that solid keeps this from counting. How much of it would form wasn't calculated. Any metal from the precursor by itself grows at this compound face's rates, though it would soon cover the face, so such growth may be false. As the precursor lands, a ligand already lets go of much of its hold on the metal, so its binding includes that, and its first barriers aren't those of the whole molecule. Whether a search finds such a form is partly chance, and can make similar precursors' binding differ by over 2 eV. The precursor's carbon has no sink in the model's main runs, so any that stays shuts the face, and limits the growth by assumption. A lack of deposition by the precursor alone, or a window's upper end, is therefore no sign that it's stable. In the other limit, if its carbon can also become graphite with no barrier, which may be too easy, the precursor alone still stops up to 650 °C in rev-vdW-DF2. Other residues, or fragments that don't reach bare C, can still shut the face, so that is no sign of stability either. At 375 °C in optB88-vdW the cycles don't settle, but swing, and their mean is given. Such swings need the model's uniform layer, and may not be real. Near or below the simulated amounts of Cu* and O*, DFT's layers rebuild the face or react, so their saturation is unsure, and a real face may go on reacting."}, {"member": "Cu(P(CH3)3)Cp", "note": "None up to 923 K in rev-vdW-DF2, r²SCAN+rVV10 and optB88-vdW. The cycles already deposit from 548 K in optB88-vdW (solid C), and only the favouring of that solid keeps this from counting. How much of it would form wasn't calculated. As the precursor lands, a ligand already lets go of much of its hold on the metal, so its binding includes that, and its first barriers aren't those of the whole molecule. Whether a search finds such a form is partly chance, and can make similar precursors' binding differ by over 2 eV. The precursor's carbon has no sink in the model's main runs, so any that stays shuts the face, and limits the growth by assumption. A lack of deposition by the precursor alone, or a window's upper end, is therefore no sign that it's stable. In the other limit, if its carbon can also become graphite with no barrier, which may be too easy, the precursor alone first goes on depositing at 350 °C in rev-vdW-DF2. Only bare C atoms and chains become graphite, so any other fragments can jam the face, and delay that by over 100 K. In rev-vdW-DF2 at 200 to 400 °C a dose converts or removes nearly all of the main solid in the one layer within reach, so with a deeper reach it might go on. Near or below the simulated amounts of Cu* and C*, DFT's layers rebuild the face or react, so their saturation is unsure, and a real face may go on reacting.", "RPBE": 823.0}, {"member": "Cu(acac)2", "note": "None up to 923 K in rev-vdW-DF2, r²SCAN+rVV10, optB88-vdW and RPBE. The cycles already deposit from 848 K in optB88-vdW (solid C), and only the favouring of that solid keeps this from counting. How much of it would form wasn't calculated. Any metal from the precursor by itself grows at this compound face's rates, though it would soon cover the face, so such growth may be false. As the precursor lands, a ligand already lets go of much of its hold on the metal, so its binding includes that, and its first barriers aren't those of the whole molecule. Whether a search finds such a form is partly chance, and can make similar precursors' binding differ by over 2 eV. The precursor's carbon has no sink in the model's main runs, so any that stays shuts the face, and limits the growth by assumption. A lack of deposition by the precursor alone, or a window's upper end, is therefore no sign that it's stable. In the other limit, if its carbon can also become graphite with no barrier, which may be too easy, the precursor alone still stops up to 650 °C in rev-vdW-DF2. Other residues, or fragments that don't reach bare C, can still shut the face, so that is no sign of stability either. At 400 °C in rev-vdW-DF2; 400 °C in optB88-vdW the cycles don't settle, but swing, and their mean is given. Such swings need the model's uniform layer, and may not be real. Near or below the simulated amounts of Cu* and O*, DFT's layers rebuild the face or react, so their saturation is unsure, and a real face may go on reacting."}, {"member": "Cu(dmap)2", "note": "None up to 923 K in rev-vdW-DF2, r²SCAN+rVV10, optB88-vdW and RPBE. The cycles already deposit from 898 K in rev-vdW-DF2 (solid C) and 898 K in RPBE (solid Al2O3), and only the favouring of that solid keeps this from counting. How much of it would form wasn't calculated. As the precursor lands, a ligand already lets go of much of its hold on the metal, so its binding includes that, and its first barriers aren't those of the whole molecule. Whether a search finds such a form is partly chance, and can make similar precursors' binding differ by over 2 eV. The precursor's carbon has no sink in the model's main runs, so any that stays shuts the face, and limits the growth by assumption. A lack of deposition by the precursor alone, or a window's upper end, is therefore no sign that it's stable. In the other limit, if its carbon can also become graphite with no barrier, which may be too easy, the precursor alone still stops up to 650 °C in rev-vdW-DF2. Other residues, or fragments that don't reach bare C, can still shut the face, so that is no sign of stability either. Near or below the simulated amounts of Cu*, dmap* and O*, DFT's layers rebuild the face or react, so their saturation is unsure, and a real face may go on reacting."}, {"member": "Cu(hfac)(cod)", "note": "None up to 923 K in rev-vdW-DF2, r²SCAN+rVV10, optB88-vdW and RPBE. As the precursor lands, a ligand already lets go of much of its hold on the metal, so its binding includes that, and its first barriers aren't those of the whole molecule. Whether a search finds such a form is partly chance, and can make similar precursors' binding differ by over 2 eV. The precursor's carbon has no sink in the model's main runs, so any that stays shuts the face, and limits the growth by assumption. A lack of deposition by the precursor alone, or a window's upper end, is therefore no sign that it's stable. In the other limit, if its carbon can also become graphite with no barrier, which may be too easy, the precursor alone still stops up to 650 °C in rev-vdW-DF2. Other residues, or fragments that don't reach bare C, can still shut the face, so that is no sign of stability either. Near or below the simulated amounts of F*, DFT's layers rebuild the face or react, so their saturation is unsure, and a real face may go on reacting."}, {"member": "Cu(hfac)(vtms)", "note": "None up to 923 K in rev-vdW-DF2, r²SCAN+rVV10, optB88-vdW and RPBE. As the precursor lands, a ligand already lets go of much of its hold on the metal, so its binding includes that, and its first barriers aren't those of the whole molecule. Whether a search finds such a form is partly chance, and can make similar precursors' binding differ by over 2 eV. The precursor's carbon has no sink in the model's main runs, so any that stays shuts the face, and limits the growth by assumption. A lack of deposition by the precursor alone, or a window's upper end, is therefore no sign that it's stable. In the other limit, if its carbon can also become graphite with no barrier, which may be too easy, the precursor alone still stops up to 650 °C in rev-vdW-DF2. Other residues, or fragments that don't reach bare C, can still shut the face, so that is no sign of stability either. Near or below the simulated amounts of F*, DFT's layers rebuild the face or react, so their saturation is unsure, and a real face may go on reacting."}, {"member": "Cu(hfac)2", "note": "None up to 923 K in rev-vdW-DF2, r²SCAN+rVV10, optB88-vdW and RPBE. As the precursor lands, a ligand already lets go of much of its hold on the metal, so its binding includes that, and its first barriers aren't those of the whole molecule. Whether a search finds such a form is partly chance, and can make similar precursors' binding differ by over 2 eV. The precursor's carbon has no sink in the model's main runs, so any that stays shuts the face, and limits the growth by assumption. A lack of deposition by the precursor alone, or a window's upper end, is therefore no sign that it's stable. In the other limit, if its carbon can also become graphite with no barrier, which may be too easy, the precursor alone still stops up to 650 °C in rev-vdW-DF2. Other residues, or fragments that don't reach bare C, can still shut the face, so that is no sign of stability either. Near or below the simulated amounts of F*, DFT's layers rebuild the face or react, so their saturation is unsure, and a real face may go on reacting."}, {"member": "[Cu(Me-amd)]2", "note": "None up to 923 K in rev-vdW-DF2, r²SCAN+rVV10, optB88-vdW and RPBE. The cycles already deposit from 648 K in rev-vdW-DF2 (solid AlN), and only the favouring of that solid keeps this from counting. How much of it would form wasn't calculated. Any metal from the precursor by itself grows at this compound face's rates, though it would soon cover the face, so such growth may be false. As the precursor lands, a ligand already lets go of much of its hold on the metal, so its binding includes that, and its first barriers aren't those of the whole molecule. Whether a search finds such a form is partly chance, and can make similar precursors' binding differ by over 2 eV. The precursor's carbon has no sink in the model's main runs, so any that stays shuts the face, and limits the growth by assumption. A lack of deposition by the precursor alone, or a window's upper end, is therefore no sign that it's stable. In the other limit, if its carbon can also become graphite with no barrier, which may be too easy, the precursor alone first goes on depositing at 400 °C in rev-vdW-DF2. Only bare C atoms and chains become graphite, so any other fragments can jam the face, and delay that by over 100 K. Growth counts as self-limited at 300 °C in RPBE, though it's unlimited at a lower temperature. Only thresholds tell the two apart, so it may still rise in step with the dose. At 100 °C in rev-vdW-DF2, where no growth is given, Cu starts to deposit within 200 more cycles, though perhaps not as the pure film. A functional was run so long at one temperature at most, so growth may start late at others too. At 375 °C in rev-vdW-DF2 the cycles don't settle, but swing, and their mean is given. Such swings need the model's uniform layer, and may not be real. In rev-vdW-DF2 at 375 to 400 °C a dose converts or removes nearly all of the main solid in the one layer within reach, so with a deeper reach it might go on. Near or below the simulated amounts of Cu*, Me-amd*, C* and N*, DFT's layers rebuild the face or react, so their saturation is unsure, and a real face may go on reacting."}, {"member": "[Cu(iPr-amd)]2", "note": "None up to 923 K in rev-vdW-DF2, r²SCAN+rVV10, optB88-vdW and RPBE. Any metal from the precursor by itself grows at this compound face's rates, though it would soon cover the face, so such growth may be false. As the precursor lands, a ligand already lets go of much of its hold on the metal, so its binding includes that, and its first barriers aren't those of the whole molecule. Whether a search finds such a form is partly chance, and can make similar precursors' binding differ by over 2 eV. The precursor's carbon has no sink in the model's main runs, so any that stays shuts the face, and limits the growth by assumption. A lack of deposition by the precursor alone, or a window's upper end, is therefore no sign that it's stable. In the other limit, if its carbon can also become graphite with no barrier, which may be too easy, the precursor alone first goes on depositing at 400 °C in rev-vdW-DF2. Only bare C atoms and chains become graphite, so any other fragments can jam the face, and delay that by over 100 K. At 325 to 375 °C in rev-vdW-DF2; 350 °C in optB88-vdW the cycles don't settle, but swing, and their mean is given. Such swings need the model's uniform layer, and may not be real. In rev-vdW-DF2 at 325 to 400 °C a dose converts or removes nearly all of the main solid in the one layer within reach, so with a deeper reach it might go on. Near or below the simulated amounts of Cu*, iPr-amd*, C* and N*, DFT's layers rebuild the face or react, so their saturation is unsure, and a real face may go on reacting."}, {"member": "[CuCl]3", "note": "None up to 923 K in r²SCAN+rVV10, optB88-vdW and RPBE. With shared crowding, none. The cycles already deposit from 598 K in r²SCAN+rVV10 (solid C), and only the favouring of that solid keeps this from counting. How much of it would form wasn't calculated. For this halide the functionals may err downhill. rev-vdW-DF2's enthalpy of 1/4 [CuCl]4(g) → Cu(s) + 1/2 Cl2(g) at 25 °C is 0.72 eV, 28% under ωB97M-V's 1.00 (which uses the metal's measured sublimation), and optB88-vdW's is near it. So their growth, above all by the precursor alone, may be false or begin too cold. Any metal from the precursor by itself grows at this compound face's rates, though it would soon cover the face, so such growth may be false. In rev-vdW-DF2 CuCl's dose is over 10,000 times its vapour pressure at 50 °C, so it would probably just condense there. The model doesn't let it, so any growth there may be false. At 250 °C in rev-vdW-DF2 the cycles don't settle, but swing, and their mean is given. Such swings need the model's uniform layer, and may not be real. In rev-vdW-DF2 at 200 to 400 °C a dose converts or removes nearly all of the main solid in the one layer within reach, so with a deeper reach it might go on. Near or below the simulated amounts of Cu*, C* and Cl*, DFT's layers rebuild the face or react, so their saturation is unsure, and a real face may go on reacting.", "rev-vdW-DF2": 548.0}, {"member": "[CuI]3", "note": "None up to 923 K in r²SCAN+rVV10 and RPBE. With shared crowding, none. The cycles already deposit from 848 K in r²SCAN+rVV10 (solid C), and only the favouring of that solid keeps this from counting. How much of it would form wasn't calculated. For this halide the functionals may err downhill. rev-vdW-DF2's enthalpy of 1/4 [CuI]4(g) → Cu(s) + 1/2 I2(g) at 25 °C is 0.16 eV, 62% under ωB97M-V's 0.42 (which uses the metal's measured sublimation), and optB88-vdW's is near it. So their growth, above all by the precursor alone, may be false or begin too cold. Any metal from the precursor by itself grows at this compound face's rates, though it would soon cover the face, so such growth may be false. In rev-vdW-DF2 CuI's dose is over 10,000 times its vapour pressure at 50 to 175 °C, so it would probably just condense there. The model doesn't let it, so any growth there may be false. Near or below the simulated amounts of Cu* and I*, DFT's layers rebuild the face or react, so their saturation is unsure, and a real face may go on reacting.", "rev-vdW-DF2": 773.0, "optB88-vdW": 773.0}]}, {"quantity": "the lowest temperature at which the precursor by itself goes on depositing its metal, or a carbide, nitride, oxide or phosphide of it, in K", "methods_and_checks": ["Our own mean-field simulations of thermal ALD on one face of the film, every 25 °C from 50 to 650 °C, with rate constants from plane-wave DFT: rev-vdW-DF2's structures and vibrations, and each functional's single points. Doses are 10 Pa of the precursor for 2 s and 100 Pa of each co-reactant for 10 s. optB88-vdW is close kin to rev-vdW-DF2, and RPBE has no dispersion, which can give a molecule a false barrier to landing. The model has only the film's own surface and buries free carbon only where a quantity says so, so it can miss the decomposition that ends a real window. It assumes that by-products never return, so that an uphill cycle can run, that a dose of Si or B limits itself, and that just one layer of a compound film can react in a cycle, and mixes freely. It also assumes that H and a co-reactant's own species don't crowd the precursor's, though in DFT's layers they do. Many windows rest on that, so a note gives rev-vdW-DF2's value with shared crowding where it differs. Each cycle has its own list of steps, whose choice can change a carbon-bearing precursor's growth hundreds of times, and decide whether there is any. A full layer can jam, since a step's products need their whole size in it, which can give a false lack of growth. Growth can be very sensitive to those sizes: making one residue 7% smaller cut one cycle's a hundredfold, and giving fragments that differ only in H their own sizes, in place of one, moved some onsets by over 200 K, in several functionals alike. Growth counts as the film's where it's near its composition, the precursor doesn't go on depositing with its residues, and no one foreign solid stays favoured, with over one atom a nm² of its foreign elements on the face, through all the doses (in unlimited growth, the precursor's) of the last cycle, or of most of the last ones where they swing. One usually is after some dose, so a real film may be impure. Growth doesn't count as self-limited where a longer dose of the precursor, or of a co-reactant with Al or Zn, was found to raise the deposit steeply, to several layers. All four functionals put every checked deposition from a halide, a carbonyl or RuO4 too far uphill, by about half of its enthalpy's mean size, so a lack of growth, or etching, may be false even where they agree. This model missed our pass mark against published processes (70% of each outcome right, and temperatures within 50 K, better than guessing their median and 75% in order). So did an earlier version, whose cases guided its changes. It ran at its own doses, on flat faces, and is fitted to no case, but wasn't built blind to any. Growth counted, self-limited or not, at any temperature that the paper tried, unless one foreign solid stayed favoured. The figures are rev-vdW-DF2's. Its new cases are too few for a pass. Of 6 processes that grew the metal, it grew it in 3, but all of those are just old cases with one more dose. In 6 that grew an oxide or a nitride, it grew no metal, but nothing else either. For 7 precursors, its temperatures of decomposition were a mean 219 K from the published ones (42% of the absolute temperature; +162 K with its sign), or 120 K (23%; +40 K) if their carbon can become graphite, against 85 K for guessing their median. Many of the published ones are only upper bounds, and one is disputed. On the old cases, which are no test of the changes, it grew the metal in 19 of the 24 that did (RPBE in 4, and rev-vdW-DF2 in 2 if every adsorbate crowds every other), and wrongly in 3 of the 11 that didn't. It was off by 78 K (16%; +58 K) in 18 lowest reported temperatures of growth, against 47 K for guessing, and by 267 K (50%; +255 K) in 8 of decomposition, or 126 K (24%; +37 K) with graphite, against 86 K. Temperatures outside 50 to 650 °C count as those ends, and without graphite 9 of the 15 precursors didn't decompose below 650 °C. Most of the processes that grew the metal burn the ligands of Ru, Rh or Ir, and none confirms the model's growth from a chloride, or of a silicide or an aluminide. The model also missed our pass mark on published processes for Co, Cu, Ni, Pt, W and four nitrides, with no silicide or aluminide among them. They were listed beforehand, but the model was then changed after runs on closely related cycles, and a few weren't calculated. In rev-vdW-DF2 it grew the metal in 13 of 15 that did (7 if every adsorbate crowds every other, and 4 in RPBE), though two of those were only a Cu precursor's own decomposition. The count stayed at 13 until more of nitrogen's steps were added, which made it 14, but that came after these results had been seen, so the gain is no test. It grew the metal in just 2 of 12 more that had been set aside as poorer tests. It grew a conducting nitride in 2 of 10 that did, and only from 450 °C. Of 28 that gave an oxide, another nitride or nothing, it wrongly grew the conductor in 11 (4 with that crowding), and nothing in 14. With O₂ or O₃ as the only co-reactant, all 12 processes of Co, Cu, Ni and W really gave oxides, but it gave the metal in 7. It was off by a mean 122 K (23% of the absolute temperature; +89 K with its sign) in 11 lowest reported temperatures of growth, most of all on the nitrides, against 79 K for guessing their median. In 11 temperatures of decomposition, many only bounds and none on Cu or Ni, it was off by 264 K (51%; +264 K), or 135 K (26%; +84 K) with graphite, against 66 K. Those figures count as 650 °C the 2 that didn't grow below that, and the 7 that didn't decompose (1 with graphite)."], "members": [{"member": "Cu(P(CH3)3)(acac)", "note": "With shared crowding, 923 K. Any metal from the precursor by itself grows at this compound face's rates, though it would soon cover the face, so such growth may be false. As the precursor lands, a ligand already lets go of much of its hold on the metal, so its binding includes that, and its first barriers aren't those of the whole molecule. Whether a search finds such a form is partly chance, and can make similar precursors' binding differ by over 2 eV. The precursor's carbon has no sink in the model's main runs, so any that stays shuts the face, and limits the growth by assumption. A lack of deposition by the precursor alone, or a window's upper end, is therefore no sign that it's stable. In the other limit, if its carbon can also become graphite with no barrier, which may be too easy, the precursor alone still stops up to 650 °C in rev-vdW-DF2. Other residues, or fragments that don't reach bare C, can still shut the face, so that is no sign of stability either. Near or below the simulated amounts of Cu* and O*, DFT's layers rebuild the face or react, so their saturation is unsure, and a real face may go on reacting.", "rev-vdW-DF2": 848.0, "r²SCAN+rVV10": 923.0, "optB88-vdW": 873.0, "RPBE": 873.0}, {"member": "Cu(P(CH3)3)Cp", "note": "No temperature can be given in rev-vdW-DF2, r²SCAN+rVV10, optB88-vdW and RPBE. As the precursor lands, a ligand already lets go of much of its hold on the metal, so its binding includes that, and its first barriers aren't those of the whole molecule. Whether a search finds such a form is partly chance, and can make similar precursors' binding differ by over 2 eV. The precursor's carbon has no sink in the model's main runs, so any that stays shuts the face, and limits the growth by assumption. A lack of deposition by the precursor alone, or a window's upper end, is therefore no sign that it's stable. In the other limit, if its carbon can also become graphite with no barrier, which may be too easy, the precursor alone first goes on depositing at 350 °C in rev-vdW-DF2. Only bare C atoms and chains become graphite, so any other fragments can jam the face, and delay that by over 100 K. Near or below the simulated amounts of Cu* and C*, DFT's layers rebuild the face or react, so their saturation is unsure, and a real face may go on reacting."}, {"member": "Cu(acac)2", "note": "No temperature can be given in r²SCAN+rVV10. With shared crowding, none. Any metal from the precursor by itself grows at this compound face's rates, though it would soon cover the face, so such growth may be false. As the precursor lands, a ligand already lets go of much of its hold on the metal, so its binding includes that, and its first barriers aren't those of the whole molecule. Whether a search finds such a form is partly chance, and can make similar precursors' binding differ by over 2 eV. The precursor's carbon has no sink in the model's main runs, so any that stays shuts the face, and limits the growth by assumption. A lack of deposition by the precursor alone, or a window's upper end, is therefore no sign that it's stable. In the other limit, if its carbon can also become graphite with no barrier, which may be too easy, the precursor alone still stops up to 650 °C in rev-vdW-DF2. Other residues, or fragments that don't reach bare C, can still shut the face, so that is no sign of stability either. Near or below the simulated amounts of Cu* and O*, DFT's layers rebuild the face or react, so their saturation is unsure, and a real face may go on reacting.", "rev-vdW-DF2": 873.0, "optB88-vdW": 898.0, "RPBE": 873.0}, {"member": "Cu(dmap)2", "note": "No temperature can be given in rev-vdW-DF2, r²SCAN+rVV10, optB88-vdW and RPBE. As the precursor lands, a ligand already lets go of much of its hold on the metal, so its binding includes that, and its first barriers aren't those of the whole molecule. Whether a search finds such a form is partly chance, and can make similar precursors' binding differ by over 2 eV. The precursor's carbon has no sink in the model's main runs, so any that stays shuts the face, and limits the growth by assumption. A lack of deposition by the precursor alone, or a window's upper end, is therefore no sign that it's stable. In the other limit, if its carbon can also become graphite with no barrier, which may be too easy, the precursor alone still stops up to 650 °C in rev-vdW-DF2. Other residues, or fragments that don't reach bare C, can still shut the face, so that is no sign of stability either. Near or below the simulated amounts of Cu*, dmap* and O*, DFT's layers rebuild the face or react, so their saturation is unsure, and a real face may go on reacting."}, {"member": "Cu(hfac)(cod)", "note": "No temperature can be given in rev-vdW-DF2, r²SCAN+rVV10, optB88-vdW and RPBE. As the precursor lands, a ligand already lets go of much of its hold on the metal, so its binding includes that, and its first barriers aren't those of the whole molecule. Whether a search finds such a form is partly chance, and can make similar precursors' binding differ by over 2 eV. The precursor's carbon has no sink in the model's main runs, so any that stays shuts the face, and limits the growth by assumption. A lack of deposition by the precursor alone, or a window's upper end, is therefore no sign that it's stable. In the other limit, if its carbon can also become graphite with no barrier, which may be too easy, the precursor alone still stops up to 650 °C in rev-vdW-DF2. Other residues, or fragments that don't reach bare C, can still shut the face, so that is no sign of stability either. Near or below the simulated amounts of F*, DFT's layers rebuild the face or react, so their saturation is unsure, and a real face may go on reacting."}, {"member": "Cu(hfac)(vtms)", "note": "No temperature can be given in rev-vdW-DF2, r²SCAN+rVV10, optB88-vdW and RPBE. As the precursor lands, a ligand already lets go of much of its hold on the metal, so its binding includes that, and its first barriers aren't those of the whole molecule. Whether a search finds such a form is partly chance, and can make similar precursors' binding differ by over 2 eV. The precursor's carbon has no sink in the model's main runs, so any that stays shuts the face, and limits the growth by assumption. A lack of deposition by the precursor alone, or a window's upper end, is therefore no sign that it's stable. In the other limit, if its carbon can also become graphite with no barrier, which may be too easy, the precursor alone still stops up to 650 °C in rev-vdW-DF2. Other residues, or fragments that don't reach bare C, can still shut the face, so that is no sign of stability either. Near or below the simulated amounts of F*, DFT's layers rebuild the face or react, so their saturation is unsure, and a real face may go on reacting."}, {"member": "Cu(hfac)2", "note": "No temperature can be given in rev-vdW-DF2, r²SCAN+rVV10, optB88-vdW and RPBE. As the precursor lands, a ligand already lets go of much of its hold on the metal, so its binding includes that, and its first barriers aren't those of the whole molecule. Whether a search finds such a form is partly chance, and can make similar precursors' binding differ by over 2 eV. The precursor's carbon has no sink in the model's main runs, so any that stays shuts the face, and limits the growth by assumption. A lack of deposition by the precursor alone, or a window's upper end, is therefore no sign that it's stable. In the other limit, if its carbon can also become graphite with no barrier, which may be too easy, the precursor alone still stops up to 650 °C in rev-vdW-DF2. Other residues, or fragments that don't reach bare C, can still shut the face, so that is no sign of stability either. Near or below the simulated amounts of F*, DFT's layers rebuild the face or react, so their saturation is unsure, and a real face may go on reacting."}, {"member": "[Cu(Me-amd)]2", "note": "With shared crowding, 523 K. Any metal from the precursor by itself grows at this compound face's rates, though it would soon cover the face, so such growth may be false. As the precursor lands, a ligand already lets go of much of its hold on the metal, so its binding includes that, and its first barriers aren't those of the whole molecule. Whether a search finds such a form is partly chance, and can make similar precursors' binding differ by over 2 eV. The precursor's carbon has no sink in the model's main runs, so any that stays shuts the face, and limits the growth by assumption. A lack of deposition by the precursor alone, or a window's upper end, is therefore no sign that it's stable. In the other limit, if its carbon can also become graphite with no barrier, which may be too easy, the precursor alone first goes on depositing at 400 °C in rev-vdW-DF2. Only bare C atoms and chains become graphite, so any other fragments can jam the face, and delay that by over 100 K. Near or below the simulated amounts of Cu*, Me-amd*, C* and N*, DFT's layers rebuild the face or react, so their saturation is unsure, and a real face may go on reacting.", "rev-vdW-DF2": 673.0, "r²SCAN+rVV10": 723.0, "optB88-vdW": 423.0, "RPBE": 523.0}, {"member": "[Cu(iPr-amd)]2", "note": "With shared crowding, 648 K. Any metal from the precursor by itself grows at this compound face's rates, though it would soon cover the face, so such growth may be false. As the precursor lands, a ligand already lets go of much of its hold on the metal, so its binding includes that, and its first barriers aren't those of the whole molecule. Whether a search finds such a form is partly chance, and can make similar precursors' binding differ by over 2 eV. The precursor's carbon has no sink in the model's main runs, so any that stays shuts the face, and limits the growth by assumption. A lack of deposition by the precursor alone, or a window's upper end, is therefore no sign that it's stable. In the other limit, if its carbon can also become graphite with no barrier, which may be too easy, the precursor alone first goes on depositing at 400 °C in rev-vdW-DF2. Only bare C atoms and chains become graphite, so any other fragments can jam the face, and delay that by over 100 K. Near or below the simulated amounts of Cu*, iPr-amd*, C* and N*, DFT's layers rebuild the face or react, so their saturation is unsure, and a real face may go on reacting.", "rev-vdW-DF2": 598.0, "r²SCAN+rVV10": 498.0, "optB88-vdW": 623.0, "RPBE": 523.0}, {"member": "[CuCl]3", "note": "None up to 923 K in RPBE. For this halide the functionals may err downhill. rev-vdW-DF2's enthalpy of 1/4 [CuCl]4(g) → Cu(s) + 1/2 Cl2(g) at 25 °C is 0.72 eV, 28% under ωB97M-V's 1.00 (which uses the metal's measured sublimation), and optB88-vdW's is near it. So their growth, above all by the precursor alone, may be false or begin too cold. Any metal from the precursor by itself grows at this compound face's rates, though it would soon cover the face, so such growth may be false. In rev-vdW-DF2 CuCl's dose is over 10,000 times its vapour pressure at 50 °C, so it would probably just condense there. The model doesn't let it, so any growth there may be false. Near or below the simulated amounts of Cu* and Cl*, DFT's layers rebuild the face or react, so their saturation is unsure, and a real face may go on reacting.", "rev-vdW-DF2": 748.0, "r²SCAN+rVV10": 798.0, "optB88-vdW": 798.0}, {"member": "[CuI]3", "note": "Perhaps lower in rev-vdW-DF2 and r²SCAN+rVV10. For this halide the functionals may err downhill. rev-vdW-DF2's enthalpy of 1/4 [CuI]4(g) → Cu(s) + 1/2 I2(g) at 25 °C is 0.16 eV, 62% under ωB97M-V's 0.42 (which uses the metal's measured sublimation), and optB88-vdW's is near it. So their growth, above all by the precursor alone, may be false or begin too cold. Any metal from the precursor by itself grows at this compound face's rates, though it would soon cover the face, so such growth may be false. In rev-vdW-DF2 CuI's dose is over 10,000 times its vapour pressure at 50 to 175 °C, so it would probably just condense there. The model doesn't let it, so any growth there may be false. Near or below the simulated amounts of Cu* and I*, DFT's layers rebuild the face or react, so their saturation is unsure, and a real face may go on reacting.", "rev-vdW-DF2": 323.0, "r²SCAN+rVV10": 323.0, "optB88-vdW": 348.0, "RPBE": 498.0}], "agreement": {"margin": 25.0, "all methods but RPBE": {"on_each_member's_sign": {"agree": 6, "disagree": 0}, "on_each_pair's_order": {"agree": 13, "disagree": 1, "too_close_to_tell": 1}}, "all methods": {"on_each_member's_sign": {"agree": 6, "disagree": 0}, "on_each_pair's_order": {"agree": 11, "disagree": 1, "too_close_to_tell": 3}}, "optB88-vdW against rev-vdW-DF2": {"on_each_member's_sign": {"agree": 6, "disagree": 0}, "on_each_pair's_order": {"agree": 13, "disagree": 1, "too_close_to_tell": 1}, "mean_difference": -16.7, "mean_absolute_difference_as_percent_of_the_mean_size": 9.8, "mean_absolute_difference_in_changes_between_members_as_percent_of_their_mean_size": 42.0}, "r²SCAN+rVV10 against rev-vdW-DF2": {"on_each_member's_sign": {"agree": 5, "disagree": 0}, "on_each_pair's_order": {"agree": 10, "disagree": 0}, "mean_difference": 15.0, "mean_absolute_difference_as_percent_of_the_mean_size": 8.6, "mean_absolute_difference_in_changes_between_members_as_percent_of_their_mean_size": 33.3}, "RPBE against rev-vdW-DF2": {"on_each_member's_sign": {"agree": 5, "disagree": 0}, "on_each_pair's_order": {"agree": 6, "disagree": 0, "too_close_to_tell": 4}, "mean_difference": -5.0, "mean_absolute_difference_as_percent_of_the_mean_size": 12.8, "mean_absolute_difference_in_changes_between_members_as_percent_of_their_mean_size": 55.6}}}, {"quantity": "the lowest temperature at which one dose of the precursor by itself leaves a C atom a nm² in broken ligands, in K", "methods_and_checks": ["Our own mean-field simulations of thermal ALD on one face of the film, every 25 °C from 50 to 650 °C, with rate constants from plane-wave DFT: rev-vdW-DF2's structures and vibrations, and each functional's single points. Doses are 10 Pa of the precursor for 2 s and 100 Pa of each co-reactant for 10 s. optB88-vdW is close kin to rev-vdW-DF2, and RPBE has no dispersion, which can give a molecule a false barrier to landing. The model has only the film's own surface and buries free carbon only where a quantity says so, so it can miss the decomposition that ends a real window. It assumes that by-products never return, so that an uphill cycle can run, that a dose of Si or B limits itself, and that just one layer of a compound film can react in a cycle, and mixes freely. It also assumes that H and a co-reactant's own species don't crowd the precursor's, though in DFT's layers they do. Many windows rest on that, so a note gives rev-vdW-DF2's value with shared crowding where it differs. Each cycle has its own list of steps, whose choice can change a carbon-bearing precursor's growth hundreds of times, and decide whether there is any. A full layer can jam, since a step's products need their whole size in it, which can give a false lack of growth. Growth can be very sensitive to those sizes: making one residue 7% smaller cut one cycle's a hundredfold, and giving fragments that differ only in H their own sizes, in place of one, moved some onsets by over 200 K, in several functionals alike. Growth counts as the film's where it's near its composition, the precursor doesn't go on depositing with its residues, and no one foreign solid stays favoured, with over one atom a nm² of its foreign elements on the face, through all the doses (in unlimited growth, the precursor's) of the last cycle, or of most of the last ones where they swing. One usually is after some dose, so a real film may be impure. Growth doesn't count as self-limited where a longer dose of the precursor, or of a co-reactant with Al or Zn, was found to raise the deposit steeply, to several layers. All four functionals put every checked deposition from a halide, a carbonyl or RuO4 too far uphill, by about half of its enthalpy's mean size, so a lack of growth, or etching, may be false even where they agree. This model missed our pass mark against published processes (70% of each outcome right, and temperatures within 50 K, better than guessing their median and 75% in order). So did an earlier version, whose cases guided its changes. It ran at its own doses, on flat faces, and is fitted to no case, but wasn't built blind to any. Growth counted, self-limited or not, at any temperature that the paper tried, unless one foreign solid stayed favoured. The figures are rev-vdW-DF2's. Its new cases are too few for a pass. Of 6 processes that grew the metal, it grew it in 3, but all of those are just old cases with one more dose. In 6 that grew an oxide or a nitride, it grew no metal, but nothing else either. For 7 precursors, its temperatures of decomposition were a mean 219 K from the published ones (42% of the absolute temperature; +162 K with its sign), or 120 K (23%; +40 K) if their carbon can become graphite, against 85 K for guessing their median. Many of the published ones are only upper bounds, and one is disputed. On the old cases, which are no test of the changes, it grew the metal in 19 of the 24 that did (RPBE in 4, and rev-vdW-DF2 in 2 if every adsorbate crowds every other), and wrongly in 3 of the 11 that didn't. It was off by 78 K (16%; +58 K) in 18 lowest reported temperatures of growth, against 47 K for guessing, and by 267 K (50%; +255 K) in 8 of decomposition, or 126 K (24%; +37 K) with graphite, against 86 K. Temperatures outside 50 to 650 °C count as those ends, and without graphite 9 of the 15 precursors didn't decompose below 650 °C. Most of the processes that grew the metal burn the ligands of Ru, Rh or Ir, and none confirms the model's growth from a chloride, or of a silicide or an aluminide. The model also missed our pass mark on published processes for Co, Cu, Ni, Pt, W and four nitrides, with no silicide or aluminide among them. They were listed beforehand, but the model was then changed after runs on closely related cycles, and a few weren't calculated. In rev-vdW-DF2 it grew the metal in 13 of 15 that did (7 if every adsorbate crowds every other, and 4 in RPBE), though two of those were only a Cu precursor's own decomposition. The count stayed at 13 until more of nitrogen's steps were added, which made it 14, but that came after these results had been seen, so the gain is no test. It grew the metal in just 2 of 12 more that had been set aside as poorer tests. It grew a conducting nitride in 2 of 10 that did, and only from 450 °C. Of 28 that gave an oxide, another nitride or nothing, it wrongly grew the conductor in 11 (4 with that crowding), and nothing in 14. With O₂ or O₃ as the only co-reactant, all 12 processes of Co, Cu, Ni and W really gave oxides, but it gave the metal in 7. It was off by a mean 122 K (23% of the absolute temperature; +89 K with its sign) in 11 lowest reported temperatures of growth, most of all on the nitrides, against 79 K for guessing their median. In 11 temperatures of decomposition, many only bounds and none on Cu or Ni, it was off by 264 K (51%; +264 K), or 135 K (26%; +84 K) with graphite, against 66 K. Those figures count as 650 °C the 2 that didn't grow below that, and the 7 that didn't decompose (1 with graphite)."], "members": [{"member": "Cu(P(CH3)3)(acac)", "note": "Perhaps lower in rev-vdW-DF2, r²SCAN+rVV10 and optB88-vdW. Any metal from the precursor by itself grows at this compound face's rates, though it would soon cover the face, so such growth may be false. As the precursor lands, a ligand already lets go of much of its hold on the metal, so its binding includes that, and its first barriers aren't those of the whole molecule. Whether a search finds such a form is partly chance, and can make similar precursors' binding differ by over 2 eV. The precursor's carbon has no sink in the model's main runs, so any that stays shuts the face, and limits the growth by assumption. A lack of deposition by the precursor alone, or a window's upper end, is therefore no sign that it's stable. In the other limit, if its carbon can also become graphite with no barrier, which may be too easy, the precursor alone still stops up to 650 °C in rev-vdW-DF2. Other residues, or fragments that don't reach bare C, can still shut the face, so that is no sign of stability either. Near or below the simulated amounts of Cu* and O*, DFT's layers rebuild the face or react, so their saturation is unsure, and a real face may go on reacting.", "rev-vdW-DF2": 323.0, "r²SCAN+rVV10": 323.0, "optB88-vdW": 323.0, "RPBE": 373.0}, {"member": "Cu(P(CH3)3)Cp", "note": "As the precursor lands, a ligand already lets go of much of its hold on the metal, so its binding includes that, and its first barriers aren't those of the whole molecule. Whether a search finds such a form is partly chance, and can make similar precursors' binding differ by over 2 eV. The precursor's carbon has no sink in the model's main runs, so any that stays shuts the face, and limits the growth by assumption. A lack of deposition by the precursor alone, or a window's upper end, is therefore no sign that it's stable. In the other limit, if its carbon can also become graphite with no barrier, which may be too easy, the precursor alone first goes on depositing at 350 °C in rev-vdW-DF2. Only bare C atoms and chains become graphite, so any other fragments can jam the face, and delay that by over 100 K. Near or below the simulated amounts of Cu* and C*, DFT's layers rebuild the face or react, so their saturation is unsure, and a real face may go on reacting.", "rev-vdW-DF2": 448.0, "r²SCAN+rVV10": 448.0, "optB88-vdW": 473.0, "RPBE": 448.0}, {"member": "Cu(acac)2", "note": "Perhaps lower in rev-vdW-DF2, r²SCAN+rVV10 and optB88-vdW. Any metal from the precursor by itself grows at this compound face's rates, though it would soon cover the face, so such growth may be false. As the precursor lands, a ligand already lets go of much of its hold on the metal, so its binding includes that, and its first barriers aren't those of the whole molecule. Whether a search finds such a form is partly chance, and can make similar precursors' binding differ by over 2 eV. The precursor's carbon has no sink in the model's main runs, so any that stays shuts the face, and limits the growth by assumption. A lack of deposition by the precursor alone, or a window's upper end, is therefore no sign that it's stable. In the other limit, if its carbon can also become graphite with no barrier, which may be too easy, the precursor alone still stops up to 650 °C in rev-vdW-DF2. Other residues, or fragments that don't reach bare C, can still shut the face, so that is no sign of stability either. Near or below the simulated amounts of Cu* and O*, DFT's layers rebuild the face or react, so their saturation is unsure, and a real face may go on reacting.", "rev-vdW-DF2": 323.0, "r²SCAN+rVV10": 323.0, "optB88-vdW": 323.0, "RPBE": 373.0}, {"member": "Cu(dmap)2", "note": "None up to 923 K in RPBE. With shared crowding, none. As the precursor lands, a ligand already lets go of much of its hold on the metal, so its binding includes that, and its first barriers aren't those of the whole molecule. Whether a search finds such a form is partly chance, and can make similar precursors' binding differ by over 2 eV. The precursor's carbon has no sink in the model's main runs, so any that stays shuts the face, and limits the growth by assumption. A lack of deposition by the precursor alone, or a window's upper end, is therefore no sign that it's stable. In the other limit, if its carbon can also become graphite with no barrier, which may be too easy, the precursor alone still stops up to 650 °C in rev-vdW-DF2. Other residues, or fragments that don't reach bare C, can still shut the face, so that is no sign of stability either. Near or below the simulated amounts of Cu*, dmap* and O*, DFT's layers rebuild the face or react, so their saturation is unsure, and a real face may go on reacting.", "rev-vdW-DF2": 423.0, "r²SCAN+rVV10": 423.0, "optB88-vdW": 398.0}, {"member": "Cu(hfac)(cod)", "note": "Perhaps lower in rev-vdW-DF2, r²SCAN+rVV10, optB88-vdW and RPBE. As the precursor lands, a ligand already lets go of much of its hold on the metal, so its binding includes that, and its first barriers aren't those of the whole molecule. Whether a search finds such a form is partly chance, and can make similar precursors' binding differ by over 2 eV. The precursor's carbon has no sink in the model's main runs, so any that stays shuts the face, and limits the growth by assumption. A lack of deposition by the precursor alone, or a window's upper end, is therefore no sign that it's stable. In the other limit, if its carbon can also become graphite with no barrier, which may be too easy, the precursor alone still stops up to 650 °C in rev-vdW-DF2. Other residues, or fragments that don't reach bare C, can still shut the face, so that is no sign of stability either. Near or below the simulated amounts of F*, DFT's layers rebuild the face or react, so their saturation is unsure, and a real face may go on reacting.", "rev-vdW-DF2": 323.0, "r²SCAN+rVV10": 323.0, "optB88-vdW": 323.0, "RPBE": 323.0}, {"member": "Cu(hfac)(vtms)", "note": "Perhaps lower in rev-vdW-DF2, r²SCAN+rVV10, optB88-vdW and RPBE. As the precursor lands, a ligand already lets go of much of its hold on the metal, so its binding includes that, and its first barriers aren't those of the whole molecule. Whether a search finds such a form is partly chance, and can make similar precursors' binding differ by over 2 eV. The precursor's carbon has no sink in the model's main runs, so any that stays shuts the face, and limits the growth by assumption. A lack of deposition by the precursor alone, or a window's upper end, is therefore no sign that it's stable. In the other limit, if its carbon can also become graphite with no barrier, which may be too easy, the precursor alone still stops up to 650 °C in rev-vdW-DF2. Other residues, or fragments that don't reach bare C, can still shut the face, so that is no sign of stability either. Near or below the simulated amounts of F*, DFT's layers rebuild the face or react, so their saturation is unsure, and a real face may go on reacting.", "rev-vdW-DF2": 323.0, "r²SCAN+rVV10": 323.0, "optB88-vdW": 323.0, "RPBE": 323.0}, {"member": "Cu(hfac)2", "note": "Perhaps lower in rev-vdW-DF2, r²SCAN+rVV10, optB88-vdW and RPBE. As the precursor lands, a ligand already lets go of much of its hold on the metal, so its binding includes that, and its first barriers aren't those of the whole molecule. Whether a search finds such a form is partly chance, and can make similar precursors' binding differ by over 2 eV. The precursor's carbon has no sink in the model's main runs, so any that stays shuts the face, and limits the growth by assumption. A lack of deposition by the precursor alone, or a window's upper end, is therefore no sign that it's stable. In the other limit, if its carbon can also become graphite with no barrier, which may be too easy, the precursor alone still stops up to 650 °C in rev-vdW-DF2. Other residues, or fragments that don't reach bare C, can still shut the face, so that is no sign of stability either. Near or below the simulated amounts of F*, DFT's layers rebuild the face or react, so their saturation is unsure, and a real face may go on reacting.", "rev-vdW-DF2": 323.0, "r²SCAN+rVV10": 323.0, "optB88-vdW": 323.0, "RPBE": 323.0}, {"member": "[Cu(Me-amd)]2", "note": "Any metal from the precursor by itself grows at this compound face's rates, though it would soon cover the face, so such growth may be false. As the precursor lands, a ligand already lets go of much of its hold on the metal, so its binding includes that, and its first barriers aren't those of the whole molecule. Whether a search finds such a form is partly chance, and can make similar precursors' binding differ by over 2 eV. The precursor's carbon has no sink in the model's main runs, so any that stays shuts the face, and limits the growth by assumption. A lack of deposition by the precursor alone, or a window's upper end, is therefore no sign that it's stable. In the other limit, if its carbon can also become graphite with no barrier, which may be too easy, the precursor alone first goes on depositing at 400 °C in rev-vdW-DF2. Only bare C atoms and chains become graphite, so any other fragments can jam the face, and delay that by over 100 K. Near or below the simulated amounts of Cu*, Me-amd*, C* and N*, DFT's layers rebuild the face or react, so their saturation is unsure, and a real face may go on reacting.", "rev-vdW-DF2": 398.0, "r²SCAN+rVV10": 373.0, "optB88-vdW": 398.0, "RPBE": 448.0}, {"member": "[Cu(iPr-amd)]2", "note": "With shared crowding, 498 K. Any metal from the precursor by itself grows at this compound face's rates, though it would soon cover the face, so such growth may be false. As the precursor lands, a ligand already lets go of much of its hold on the metal, so its binding includes that, and its first barriers aren't those of the whole molecule. Whether a search finds such a form is partly chance, and can make similar precursors' binding differ by over 2 eV. The precursor's carbon has no sink in the model's main runs, so any that stays shuts the face, and limits the growth by assumption. A lack of deposition by the precursor alone, or a window's upper end, is therefore no sign that it's stable. In the other limit, if its carbon can also become graphite with no barrier, which may be too easy, the precursor alone first goes on depositing at 400 °C in rev-vdW-DF2. Only bare C atoms and chains become graphite, so any other fragments can jam the face, and delay that by over 100 K. Near or below the simulated amounts of Cu*, iPr-amd*, C* and N*, DFT's layers rebuild the face or react, so their saturation is unsure, and a real face may go on reacting.", "rev-vdW-DF2": 398.0, "r²SCAN+rVV10": 423.0, "optB88-vdW": 398.0, "RPBE": 448.0}], "agreement": {"margin": 25.0, "all methods but RPBE": {"on_each_member's_sign": {"agree": 9, "disagree": 0}, "on_each_pair's_order": {"agree": 21, "disagree": 0, "too_close_to_tell": 15}}, "all methods": {"on_each_member's_sign": {"agree": 9, "disagree": 0}, "on_each_pair's_order": {"agree": 20, "disagree": 0, "too_close_to_tell": 16}}, "r²SCAN+rVV10 against rev-vdW-DF2": {"on_each_member's_sign": {"agree": 9, "disagree": 0}, "on_each_pair's_order": {"agree": 21, "disagree": 0, "too_close_to_tell": 15}, "mean_difference": 0.0, "mean_absolute_difference_as_percent_of_the_mean_size": 1.5, "mean_absolute_difference_in_changes_between_members_as_percent_of_their_mean_size": 19.5}, "optB88-vdW against rev-vdW-DF2": {"on_each_member's_sign": {"agree": 9, "disagree": 0}, "on_each_pair's_order": {"agree": 22, "disagree": 0, "too_close_to_tell": 14}, "mean_difference": 0.0, "mean_absolute_difference_as_percent_of_the_mean_size": 1.5, "mean_absolute_difference_in_changes_between_members_as_percent_of_their_mean_size": 19.5}, "RPBE against rev-vdW-DF2": {"on_each_member's_sign": {"agree": 8, "disagree": 0}, "on_each_pair's_order": {"agree": 15, "disagree": 0, "too_close_to_tell": 13}, "mean_difference": 25.0, "mean_absolute_difference_as_percent_of_the_mean_size": 7.0, "mean_absolute_difference_in_changes_between_members_as_percent_of_their_mean_size": 54.2}}}, {"quantity": "the lowest temperature at which the precursor by itself goes on depositing if its carbon can also become graphite with no barrier, in K", "methods_and_checks": ["Our own mean-field simulations of thermal ALD on one face of the film, every 25 °C from 50 to 650 °C, with rate constants from plane-wave DFT: rev-vdW-DF2's structures and vibrations, and each functional's single points. Doses are 10 Pa of the precursor for 2 s and 100 Pa of each co-reactant for 10 s. optB88-vdW is close kin to rev-vdW-DF2, and RPBE has no dispersion, which can give a molecule a false barrier to landing. The model has only the film's own surface and buries free carbon only where a quantity says so, so it can miss the decomposition that ends a real window. It assumes that by-products never return, so that an uphill cycle can run, that a dose of Si or B limits itself, and that just one layer of a compound film can react in a cycle, and mixes freely. It also assumes that H and a co-reactant's own species don't crowd the precursor's, though in DFT's layers they do. Many windows rest on that, so a note gives rev-vdW-DF2's value with shared crowding where it differs. Each cycle has its own list of steps, whose choice can change a carbon-bearing precursor's growth hundreds of times, and decide whether there is any. A full layer can jam, since a step's products need their whole size in it, which can give a false lack of growth. Growth can be very sensitive to those sizes: making one residue 7% smaller cut one cycle's a hundredfold, and giving fragments that differ only in H their own sizes, in place of one, moved some onsets by over 200 K, in several functionals alike. Growth counts as the film's where it's near its composition, the precursor doesn't go on depositing with its residues, and no one foreign solid stays favoured, with over one atom a nm² of its foreign elements on the face, through all the doses (in unlimited growth, the precursor's) of the last cycle, or of most of the last ones where they swing. One usually is after some dose, so a real film may be impure. Growth doesn't count as self-limited where a longer dose of the precursor, or of a co-reactant with Al or Zn, was found to raise the deposit steeply, to several layers. All four functionals put every checked deposition from a halide, a carbonyl or RuO4 too far uphill, by about half of its enthalpy's mean size, so a lack of growth, or etching, may be false even where they agree. This model missed our pass mark against published processes (70% of each outcome right, and temperatures within 50 K, better than guessing their median and 75% in order). So did an earlier version, whose cases guided its changes. It ran at its own doses, on flat faces, and is fitted to no case, but wasn't built blind to any. Growth counted, self-limited or not, at any temperature that the paper tried, unless one foreign solid stayed favoured. The figures are rev-vdW-DF2's. Its new cases are too few for a pass. Of 6 processes that grew the metal, it grew it in 3, but all of those are just old cases with one more dose. In 6 that grew an oxide or a nitride, it grew no metal, but nothing else either. For 7 precursors, its temperatures of decomposition were a mean 219 K from the published ones (42% of the absolute temperature; +162 K with its sign), or 120 K (23%; +40 K) if their carbon can become graphite, against 85 K for guessing their median. Many of the published ones are only upper bounds, and one is disputed. On the old cases, which are no test of the changes, it grew the metal in 19 of the 24 that did (RPBE in 4, and rev-vdW-DF2 in 2 if every adsorbate crowds every other), and wrongly in 3 of the 11 that didn't. It was off by 78 K (16%; +58 K) in 18 lowest reported temperatures of growth, against 47 K for guessing, and by 267 K (50%; +255 K) in 8 of decomposition, or 126 K (24%; +37 K) with graphite, against 86 K. Temperatures outside 50 to 650 °C count as those ends, and without graphite 9 of the 15 precursors didn't decompose below 650 °C. Most of the processes that grew the metal burn the ligands of Ru, Rh or Ir, and none confirms the model's growth from a chloride, or of a silicide or an aluminide. The model also missed our pass mark on published processes for Co, Cu, Ni, Pt, W and four nitrides, with no silicide or aluminide among them. They were listed beforehand, but the model was then changed after runs on closely related cycles, and a few weren't calculated. In rev-vdW-DF2 it grew the metal in 13 of 15 that did (7 if every adsorbate crowds every other, and 4 in RPBE), though two of those were only a Cu precursor's own decomposition. The count stayed at 13 until more of nitrogen's steps were added, which made it 14, but that came after these results had been seen, so the gain is no test. It grew the metal in just 2 of 12 more that had been set aside as poorer tests. It grew a conducting nitride in 2 of 10 that did, and only from 450 °C. Of 28 that gave an oxide, another nitride or nothing, it wrongly grew the conductor in 11 (4 with that crowding), and nothing in 14. With O₂ or O₃ as the only co-reactant, all 12 processes of Co, Cu, Ni and W really gave oxides, but it gave the metal in 7. It was off by a mean 122 K (23% of the absolute temperature; +89 K with its sign) in 11 lowest reported temperatures of growth, most of all on the nitrides, against 79 K for guessing their median. In 11 temperatures of decomposition, many only bounds and none on Cu or Ni, it was off by 264 K (51%; +264 K), or 135 K (26%; +84 K) with graphite, against 66 K. Those figures count as 650 °C the 2 that didn't grow below that, and the 7 that didn't decompose (1 with graphite)."], "members": [{"member": "Cu(P(CH3)3)(acac)", "note": "No temperature can be given in rev-vdW-DF2, r²SCAN+rVV10, optB88-vdW and RPBE. Any metal from the precursor by itself grows at this compound face's rates, though it would soon cover the face, so such growth may be false. As the precursor lands, a ligand already lets go of much of its hold on the metal, so its binding includes that, and its first barriers aren't those of the whole molecule. Whether a search finds such a form is partly chance, and can make similar precursors' binding differ by over 2 eV. The precursor's carbon has no sink in the model's main runs, so any that stays shuts the face, and limits the growth by assumption. A lack of deposition by the precursor alone, or a window's upper end, is therefore no sign that it's stable. In the other limit, if its carbon can also become graphite with no barrier, which may be too easy, the precursor alone still stops up to 650 °C in rev-vdW-DF2. Other residues, or fragments that don't reach bare C, can still shut the face, so that is no sign of stability either. Near or below the simulated amounts of Cu* and O*, DFT's layers rebuild the face or react, so their saturation is unsure, and a real face may go on reacting."}, {"member": "Cu(P(CH3)3)Cp", "note": "With shared crowding, 648 K. As the precursor lands, a ligand already lets go of much of its hold on the metal, so its binding includes that, and its first barriers aren't those of the whole molecule. Whether a search finds such a form is partly chance, and can make similar precursors' binding differ by over 2 eV. The precursor's carbon has no sink in the model's main runs, so any that stays shuts the face, and limits the growth by assumption. A lack of deposition by the precursor alone, or a window's upper end, is therefore no sign that it's stable. In the other limit, if its carbon can also become graphite with no barrier, which may be too easy, the precursor alone first goes on depositing at 350 °C in rev-vdW-DF2. Only bare C atoms and chains become graphite, so any other fragments can jam the face, and delay that by over 100 K. Near or below the simulated amounts of Cu* and C*, DFT's layers rebuild the face or react, so their saturation is unsure, and a real face may go on reacting.", "rev-vdW-DF2": 623.0, "r²SCAN+rVV10": 673.0, "optB88-vdW": 598.0, "RPBE": 648.0}, {"member": "Cu(acac)2", "note": "No temperature can be given in rev-vdW-DF2, r²SCAN+rVV10, optB88-vdW and RPBE. Any metal from the precursor by itself grows at this compound face's rates, though it would soon cover the face, so such growth may be false. As the precursor lands, a ligand already lets go of much of its hold on the metal, so its binding includes that, and its first barriers aren't those of the whole molecule. Whether a search finds such a form is partly chance, and can make similar precursors' binding differ by over 2 eV. The precursor's carbon has no sink in the model's main runs, so any that stays shuts the face, and limits the growth by assumption. A lack of deposition by the precursor alone, or a window's upper end, is therefore no sign that it's stable. In the other limit, if its carbon can also become graphite with no barrier, which may be too easy, the precursor alone still stops up to 650 °C in rev-vdW-DF2. Other residues, or fragments that don't reach bare C, can still shut the face, so that is no sign of stability either. Near or below the simulated amounts of Cu* and O*, DFT's layers rebuild the face or react, so their saturation is unsure, and a real face may go on reacting."}, {"member": "Cu(dmap)2", "note": "No temperature can be given in rev-vdW-DF2, r²SCAN+rVV10, optB88-vdW and RPBE. As the precursor lands, a ligand already lets go of much of its hold on the metal, so its binding includes that, and its first barriers aren't those of the whole molecule. Whether a search finds such a form is partly chance, and can make similar precursors' binding differ by over 2 eV. The precursor's carbon has no sink in the model's main runs, so any that stays shuts the face, and limits the growth by assumption. A lack of deposition by the precursor alone, or a window's upper end, is therefore no sign that it's stable. In the other limit, if its carbon can also become graphite with no barrier, which may be too easy, the precursor alone still stops up to 650 °C in rev-vdW-DF2. Other residues, or fragments that don't reach bare C, can still shut the face, so that is no sign of stability either. Near or below the simulated amounts of Cu*, dmap* and O*, DFT's layers rebuild the face or react, so their saturation is unsure, and a real face may go on reacting."}, {"member": "Cu(hfac)(cod)", "note": "No temperature can be given in rev-vdW-DF2, r²SCAN+rVV10, optB88-vdW and RPBE. As the precursor lands, a ligand already lets go of much of its hold on the metal, so its binding includes that, and its first barriers aren't those of the whole molecule. Whether a search finds such a form is partly chance, and can make similar precursors' binding differ by over 2 eV. The precursor's carbon has no sink in the model's main runs, so any that stays shuts the face, and limits the growth by assumption. A lack of deposition by the precursor alone, or a window's upper end, is therefore no sign that it's stable. In the other limit, if its carbon can also become graphite with no barrier, which may be too easy, the precursor alone still stops up to 650 °C in rev-vdW-DF2. Other residues, or fragments that don't reach bare C, can still shut the face, so that is no sign of stability either. Near or below the simulated amounts of F*, DFT's layers rebuild the face or react, so their saturation is unsure, and a real face may go on reacting."}, {"member": "Cu(hfac)(vtms)", "note": "No temperature can be given in rev-vdW-DF2, r²SCAN+rVV10, optB88-vdW and RPBE. As the precursor lands, a ligand already lets go of much of its hold on the metal, so its binding includes that, and its first barriers aren't those of the whole molecule. Whether a search finds such a form is partly chance, and can make similar precursors' binding differ by over 2 eV. The precursor's carbon has no sink in the model's main runs, so any that stays shuts the face, and limits the growth by assumption. A lack of deposition by the precursor alone, or a window's upper end, is therefore no sign that it's stable. In the other limit, if its carbon can also become graphite with no barrier, which may be too easy, the precursor alone still stops up to 650 °C in rev-vdW-DF2. Other residues, or fragments that don't reach bare C, can still shut the face, so that is no sign of stability either. Near or below the simulated amounts of F*, DFT's layers rebuild the face or react, so their saturation is unsure, and a real face may go on reacting."}, {"member": "Cu(hfac)2", "note": "No temperature can be given in rev-vdW-DF2, r²SCAN+rVV10, optB88-vdW and RPBE. As the precursor lands, a ligand already lets go of much of its hold on the metal, so its binding includes that, and its first barriers aren't those of the whole molecule. Whether a search finds such a form is partly chance, and can make similar precursors' binding differ by over 2 eV. The precursor's carbon has no sink in the model's main runs, so any that stays shuts the face, and limits the growth by assumption. A lack of deposition by the precursor alone, or a window's upper end, is therefore no sign that it's stable. In the other limit, if its carbon can also become graphite with no barrier, which may be too easy, the precursor alone still stops up to 650 °C in rev-vdW-DF2. Other residues, or fragments that don't reach bare C, can still shut the face, so that is no sign of stability either. Near or below the simulated amounts of F*, DFT's layers rebuild the face or react, so their saturation is unsure, and a real face may go on reacting."}, {"member": "[Cu(Me-amd)]2", "note": "With shared crowding, 523 K. Any metal from the precursor by itself grows at this compound face's rates, though it would soon cover the face, so such growth may be false. As the precursor lands, a ligand already lets go of much of its hold on the metal, so its binding includes that, and its first barriers aren't those of the whole molecule. Whether a search finds such a form is partly chance, and can make similar precursors' binding differ by over 2 eV. The precursor's carbon has no sink in the model's main runs, so any that stays shuts the face, and limits the growth by assumption. A lack of deposition by the precursor alone, or a window's upper end, is therefore no sign that it's stable. In the other limit, if its carbon can also become graphite with no barrier, which may be too easy, the precursor alone first goes on depositing at 400 °C in rev-vdW-DF2. Only bare C atoms and chains become graphite, so any other fragments can jam the face, and delay that by over 100 K. Near or below the simulated amounts of Cu*, Me-amd*, C* and N*, DFT's layers rebuild the face or react, so their saturation is unsure, and a real face may go on reacting.", "rev-vdW-DF2": 673.0, "r²SCAN+rVV10": 723.0, "optB88-vdW": 423.0, "RPBE": 523.0}, {"member": "[Cu(iPr-amd)]2", "note": "With shared crowding, 698 K. Any metal from the precursor by itself grows at this compound face's rates, though it would soon cover the face, so such growth may be false. As the precursor lands, a ligand already lets go of much of its hold on the metal, so its binding includes that, and its first barriers aren't those of the whole molecule. Whether a search finds such a form is partly chance, and can make similar precursors' binding differ by over 2 eV. The precursor's carbon has no sink in the model's main runs, so any that stays shuts the face, and limits the growth by assumption. A lack of deposition by the precursor alone, or a window's upper end, is therefore no sign that it's stable. In the other limit, if its carbon can also become graphite with no barrier, which may be too easy, the precursor alone first goes on depositing at 400 °C in rev-vdW-DF2. Only bare C atoms and chains become graphite, so any other fragments can jam the face, and delay that by over 100 K. Near or below the simulated amounts of Cu*, iPr-amd*, C* and N*, DFT's layers rebuild the face or react, so their saturation is unsure, and a real face may go on reacting.", "rev-vdW-DF2": 673.0, "r²SCAN+rVV10": 498.0, "optB88-vdW": 723.0, "RPBE": 523.0}], "agreement": {"margin": 25.0, "all methods but RPBE": {"on_each_member's_sign": {"agree": 3, "disagree": 0}, "on_each_pair's_order": {"agree": 0, "disagree": 3}}, "all methods": {"on_each_member's_sign": {"agree": 3, "disagree": 0}, "on_each_pair's_order": {"agree": 0, "disagree": 3}}, "r²SCAN+rVV10 against rev-vdW-DF2": {"on_each_member's_sign": {"agree": 3, "disagree": 0}, "on_each_pair's_order": {"agree": 1, "disagree": 1, "too_close_to_tell": 1}, "mean_difference": -25.0, "mean_absolute_difference_as_percent_of_the_mean_size": 14.0, "mean_absolute_difference_in_changes_between_members_as_percent_of_their_mean_size": 450.0}, "optB88-vdW against rev-vdW-DF2": {"on_each_member's_sign": {"agree": 3, "disagree": 0}, "on_each_pair's_order": {"agree": 1, "disagree": 1, "too_close_to_tell": 1}, "mean_difference": -75.0, "mean_absolute_difference_as_percent_of_the_mean_size": 16.5, "mean_absolute_difference_in_changes_between_members_as_percent_of_their_mean_size": 600.0}, "RPBE against rev-vdW-DF2": {"on_each_member's_sign": {"agree": 3, "disagree": 0}, "on_each_pair's_order": {"agree": 0, "disagree": 2, "too_close_to_tell": 1}, "mean_difference": -91.7, "mean_absolute_difference_as_percent_of_the_mean_size": 16.5, "mean_absolute_difference_in_changes_between_members_as_percent_of_their_mean_size": 350.0}}}, {"quantity": "the width of the film's window of self-limited growth up to 400 °C, in K (25 for each temperature in it)", "methods_and_checks": ["Our own mean-field simulations of thermal ALD on one face of the film, every 25 °C from 50 to 650 °C, with rate constants from plane-wave DFT: rev-vdW-DF2's structures and vibrations, and each functional's single points. Doses are 10 Pa of the precursor for 2 s and 100 Pa of each co-reactant for 10 s. optB88-vdW is close kin to rev-vdW-DF2, and RPBE has no dispersion, which can give a molecule a false barrier to landing. The model has only the film's own surface and buries free carbon only where a quantity says so, so it can miss the decomposition that ends a real window. It assumes that by-products never return, so that an uphill cycle can run, that a dose of Si or B limits itself, and that just one layer of a compound film can react in a cycle, and mixes freely. It also assumes that H and a co-reactant's own species don't crowd the precursor's, though in DFT's layers they do. Many windows rest on that, so a note gives rev-vdW-DF2's value with shared crowding where it differs. Each cycle has its own list of steps, whose choice can change a carbon-bearing precursor's growth hundreds of times, and decide whether there is any. A full layer can jam, since a step's products need their whole size in it, which can give a false lack of growth. Growth can be very sensitive to those sizes: making one residue 7% smaller cut one cycle's a hundredfold, and giving fragments that differ only in H their own sizes, in place of one, moved some onsets by over 200 K, in several functionals alike. Growth counts as the film's where it's near its composition, the precursor doesn't go on depositing with its residues, and no one foreign solid stays favoured, with over one atom a nm² of its foreign elements on the face, through all the doses (in unlimited growth, the precursor's) of the last cycle, or of most of the last ones where they swing. One usually is after some dose, so a real film may be impure. Growth doesn't count as self-limited where a longer dose of the precursor, or of a co-reactant with Al or Zn, was found to raise the deposit steeply, to several layers. All four functionals put every checked deposition from a halide, a carbonyl or RuO4 too far uphill, by about half of its enthalpy's mean size, so a lack of growth, or etching, may be false even where they agree. This model missed our pass mark against published processes (70% of each outcome right, and temperatures within 50 K, better than guessing their median and 75% in order). So did an earlier version, whose cases guided its changes. It ran at its own doses, on flat faces, and is fitted to no case, but wasn't built blind to any. Growth counted, self-limited or not, at any temperature that the paper tried, unless one foreign solid stayed favoured. The figures are rev-vdW-DF2's. Its new cases are too few for a pass. Of 6 processes that grew the metal, it grew it in 3, but all of those are just old cases with one more dose. In 6 that grew an oxide or a nitride, it grew no metal, but nothing else either. For 7 precursors, its temperatures of decomposition were a mean 219 K from the published ones (42% of the absolute temperature; +162 K with its sign), or 120 K (23%; +40 K) if their carbon can become graphite, against 85 K for guessing their median. Many of the published ones are only upper bounds, and one is disputed. On the old cases, which are no test of the changes, it grew the metal in 19 of the 24 that did (RPBE in 4, and rev-vdW-DF2 in 2 if every adsorbate crowds every other), and wrongly in 3 of the 11 that didn't. It was off by 78 K (16%; +58 K) in 18 lowest reported temperatures of growth, against 47 K for guessing, and by 267 K (50%; +255 K) in 8 of decomposition, or 126 K (24%; +37 K) with graphite, against 86 K. Temperatures outside 50 to 650 °C count as those ends, and without graphite 9 of the 15 precursors didn't decompose below 650 °C. Most of the processes that grew the metal burn the ligands of Ru, Rh or Ir, and none confirms the model's growth from a chloride, or of a silicide or an aluminide. The model also missed our pass mark on published processes for Co, Cu, Ni, Pt, W and four nitrides, with no silicide or aluminide among them. They were listed beforehand, but the model was then changed after runs on closely related cycles, and a few weren't calculated. In rev-vdW-DF2 it grew the metal in 13 of 15 that did (7 if every adsorbate crowds every other, and 4 in RPBE), though two of those were only a Cu precursor's own decomposition. The count stayed at 13 until more of nitrogen's steps were added, which made it 14, but that came after these results had been seen, so the gain is no test. It grew the metal in just 2 of 12 more that had been set aside as poorer tests. It grew a conducting nitride in 2 of 10 that did, and only from 450 °C. Of 28 that gave an oxide, another nitride or nothing, it wrongly grew the conductor in 11 (4 with that crowding), and nothing in 14. With O₂ or O₃ as the only co-reactant, all 12 processes of Co, Cu, Ni and W really gave oxides, but it gave the metal in 7. It was off by a mean 122 K (23% of the absolute temperature; +89 K with its sign) in 11 lowest reported temperatures of growth, most of all on the nitrides, against 79 K for guessing their median. In 11 temperatures of decomposition, many only bounds and none on Cu or Ni, it was off by 264 K (51%; +264 K), or 135 K (26%; +84 K) with graphite, against 66 K. Those figures count as 650 °C the 2 that didn't grow below that, and the 7 that didn't decompose (1 with graphite)."], "members": [{"member": "Cu(P(CH3)3)(acac)", "note": "Any metal from the precursor by itself grows at this compound face's rates, though it would soon cover the face, so such growth may be false. As the precursor lands, a ligand already lets go of much of its hold on the metal, so its binding includes that, and its first barriers aren't those of the whole molecule. Whether a search finds such a form is partly chance, and can make similar precursors' binding differ by over 2 eV. The precursor's carbon has no sink in the model's main runs, so any that stays shuts the face, and limits the growth by assumption. A lack of deposition by the precursor alone, or a window's upper end, is therefore no sign that it's stable. In the other limit, if its carbon can also become graphite with no barrier, which may be too easy, the precursor alone still stops up to 650 °C in rev-vdW-DF2. Other residues, or fragments that don't reach bare C, can still shut the face, so that is no sign of stability either. At 375 °C in optB88-vdW the cycles don't settle, but swing, and their mean is given. Such swings need the model's uniform layer, and may not be real. Near or below the simulated amounts of Cu* and O*, DFT's layers rebuild the face or react, so their saturation is unsure, and a real face may go on reacting.", "rev-vdW-DF2": 0.0, "r²SCAN+rVV10": 0.0, "optB88-vdW": 0.0, "RPBE": 0.0}, {"member": "Cu(P(CH3)3)Cp", "note": "As the precursor lands, a ligand already lets go of much of its hold on the metal, so its binding includes that, and its first barriers aren't those of the whole molecule. Whether a search finds such a form is partly chance, and can make similar precursors' binding differ by over 2 eV. The precursor's carbon has no sink in the model's main runs, so any that stays shuts the face, and limits the growth by assumption. A lack of deposition by the precursor alone, or a window's upper end, is therefore no sign that it's stable. In the other limit, if its carbon can also become graphite with no barrier, which may be too easy, the precursor alone first goes on depositing at 350 °C in rev-vdW-DF2. Only bare C atoms and chains become graphite, so any other fragments can jam the face, and delay that by over 100 K. In rev-vdW-DF2 at 200 to 400 °C a dose converts or removes nearly all of the main solid in the one layer within reach, so with a deeper reach it might go on. Near or below the simulated amounts of Cu* and C*, DFT's layers rebuild the face or react, so their saturation is unsure, and a real face may go on reacting.", "rev-vdW-DF2": 0.0, "r²SCAN+rVV10": 0.0, "optB88-vdW": 0.0, "RPBE": 0.0}, {"member": "Cu(acac)2", "note": "Any metal from the precursor by itself grows at this compound face's rates, though it would soon cover the face, so such growth may be false. As the precursor lands, a ligand already lets go of much of its hold on the metal, so its binding includes that, and its first barriers aren't those of the whole molecule. Whether a search finds such a form is partly chance, and can make similar precursors' binding differ by over 2 eV. The precursor's carbon has no sink in the model's main runs, so any that stays shuts the face, and limits the growth by assumption. A lack of deposition by the precursor alone, or a window's upper end, is therefore no sign that it's stable. In the other limit, if its carbon can also become graphite with no barrier, which may be too easy, the precursor alone still stops up to 650 °C in rev-vdW-DF2. Other residues, or fragments that don't reach bare C, can still shut the face, so that is no sign of stability either. At 400 °C in rev-vdW-DF2; 400 °C in optB88-vdW the cycles don't settle, but swing, and their mean is given. Such swings need the model's uniform layer, and may not be real. Near or below the simulated amounts of Cu* and O*, DFT's layers rebuild the face or react, so their saturation is unsure, and a real face may go on reacting.", "rev-vdW-DF2": 0.0, "r²SCAN+rVV10": 0.0, "optB88-vdW": 0.0, "RPBE": 0.0}, {"member": "Cu(dmap)2", "note": "As the precursor lands, a ligand already lets go of much of its hold on the metal, so its binding includes that, and its first barriers aren't those of the whole molecule. Whether a search finds such a form is partly chance, and can make similar precursors' binding differ by over 2 eV. The precursor's carbon has no sink in the model's main runs, so any that stays shuts the face, and limits the growth by assumption. A lack of deposition by the precursor alone, or a window's upper end, is therefore no sign that it's stable. In the other limit, if its carbon can also become graphite with no barrier, which may be too easy, the precursor alone still stops up to 650 °C in rev-vdW-DF2. Other residues, or fragments that don't reach bare C, can still shut the face, so that is no sign of stability either. Near or below the simulated amounts of Cu*, dmap* and O*, DFT's layers rebuild the face or react, so their saturation is unsure, and a real face may go on reacting.", "rev-vdW-DF2": 0.0, "r²SCAN+rVV10": 0.0, "optB88-vdW": 0.0, "RPBE": 0.0}, {"member": "Cu(hfac)(cod)", "note": "As the precursor lands, a ligand already lets go of much of its hold on the metal, so its binding includes that, and its first barriers aren't those of the whole molecule. Whether a search finds such a form is partly chance, and can make similar precursors' binding differ by over 2 eV. The precursor's carbon has no sink in the model's main runs, so any that stays shuts the face, and limits the growth by assumption. A lack of deposition by the precursor alone, or a window's upper end, is therefore no sign that it's stable. In the other limit, if its carbon can also become graphite with no barrier, which may be too easy, the precursor alone still stops up to 650 °C in rev-vdW-DF2. Other residues, or fragments that don't reach bare C, can still shut the face, so that is no sign of stability either. Near or below the simulated amounts of F*, DFT's layers rebuild the face or react, so their saturation is unsure, and a real face may go on reacting.", "rev-vdW-DF2": 0.0, "r²SCAN+rVV10": 0.0, "optB88-vdW": 0.0, "RPBE": 0.0}, {"member": "Cu(hfac)(vtms)", "note": "As the precursor lands, a ligand already lets go of much of its hold on the metal, so its binding includes that, and its first barriers aren't those of the whole molecule. Whether a search finds such a form is partly chance, and can make similar precursors' binding differ by over 2 eV. The precursor's carbon has no sink in the model's main runs, so any that stays shuts the face, and limits the growth by assumption. A lack of deposition by the precursor alone, or a window's upper end, is therefore no sign that it's stable. In the other limit, if its carbon can also become graphite with no barrier, which may be too easy, the precursor alone still stops up to 650 °C in rev-vdW-DF2. Other residues, or fragments that don't reach bare C, can still shut the face, so that is no sign of stability either. Near or below the simulated amounts of F*, DFT's layers rebuild the face or react, so their saturation is unsure, and a real face may go on reacting.", "rev-vdW-DF2": 0.0, "r²SCAN+rVV10": 0.0, "optB88-vdW": 0.0, "RPBE": 0.0}, {"member": "Cu(hfac)2", "note": "As the precursor lands, a ligand already lets go of much of its hold on the metal, so its binding includes that, and its first barriers aren't those of the whole molecule. Whether a search finds such a form is partly chance, and can make similar precursors' binding differ by over 2 eV. The precursor's carbon has no sink in the model's main runs, so any that stays shuts the face, and limits the growth by assumption. A lack of deposition by the precursor alone, or a window's upper end, is therefore no sign that it's stable. In the other limit, if its carbon can also become graphite with no barrier, which may be too easy, the precursor alone still stops up to 650 °C in rev-vdW-DF2. Other residues, or fragments that don't reach bare C, can still shut the face, so that is no sign of stability either. Near or below the simulated amounts of F*, DFT's layers rebuild the face or react, so their saturation is unsure, and a real face may go on reacting.", "rev-vdW-DF2": 0.0, "r²SCAN+rVV10": 0.0, "optB88-vdW": 0.0, "RPBE": 0.0}, {"member": "[Cu(Me-amd)]2", "note": "Any metal from the precursor by itself grows at this compound face's rates, though it would soon cover the face, so such growth may be false. As the precursor lands, a ligand already lets go of much of its hold on the metal, so its binding includes that, and its first barriers aren't those of the whole molecule. Whether a search finds such a form is partly chance, and can make similar precursors' binding differ by over 2 eV. The precursor's carbon has no sink in the model's main runs, so any that stays shuts the face, and limits the growth by assumption. A lack of deposition by the precursor alone, or a window's upper end, is therefore no sign that it's stable. In the other limit, if its carbon can also become graphite with no barrier, which may be too easy, the precursor alone first goes on depositing at 400 °C in rev-vdW-DF2. Only bare C atoms and chains become graphite, so any other fragments can jam the face, and delay that by over 100 K. Growth counts as self-limited at 300 °C in RPBE, though it's unlimited at a lower temperature. Only thresholds tell the two apart, so it may still rise in step with the dose. At 100 °C in rev-vdW-DF2, where no growth is given, Cu starts to deposit within 200 more cycles, though perhaps not as the pure film. A functional was run so long at one temperature at most, so growth may start late at others too. At 375 °C in rev-vdW-DF2 the cycles don't settle, but swing, and their mean is given. Such swings need the model's uniform layer, and may not be real. In rev-vdW-DF2 at 375 to 400 °C a dose converts or removes nearly all of the main solid in the one layer within reach, so with a deeper reach it might go on. Near or below the simulated amounts of Cu*, Me-amd*, C* and N*, DFT's layers rebuild the face or react, so their saturation is unsure, and a real face may go on reacting.", "rev-vdW-DF2": 0.0, "r²SCAN+rVV10": 0.0, "optB88-vdW": 0.0, "RPBE": 0.0}, {"member": "[Cu(iPr-amd)]2", "note": "Any metal from the precursor by itself grows at this compound face's rates, though it would soon cover the face, so such growth may be false. As the precursor lands, a ligand already lets go of much of its hold on the metal, so its binding includes that, and its first barriers aren't those of the whole molecule. Whether a search finds such a form is partly chance, and can make similar precursors' binding differ by over 2 eV. The precursor's carbon has no sink in the model's main runs, so any that stays shuts the face, and limits the growth by assumption. A lack of deposition by the precursor alone, or a window's upper end, is therefore no sign that it's stable. In the other limit, if its carbon can also become graphite with no barrier, which may be too easy, the precursor alone first goes on depositing at 400 °C in rev-vdW-DF2. Only bare C atoms and chains become graphite, so any other fragments can jam the face, and delay that by over 100 K. At 325 to 375 °C in rev-vdW-DF2; 350 °C in optB88-vdW the cycles don't settle, but swing, and their mean is given. Such swings need the model's uniform layer, and may not be real. In rev-vdW-DF2 at 325 to 400 °C a dose converts or removes nearly all of the main solid in the one layer within reach, so with a deeper reach it might go on. Near or below the simulated amounts of Cu*, iPr-amd*, C* and N*, DFT's layers rebuild the face or react, so their saturation is unsure, and a real face may go on reacting.", "rev-vdW-DF2": 0.0, "r²SCAN+rVV10": 0.0, "optB88-vdW": 0.0, "RPBE": 0.0}, {"member": "[CuCl]3", "note": "For this halide the functionals may err downhill. rev-vdW-DF2's enthalpy of 1/4 [CuCl]4(g) → Cu(s) + 1/2 Cl2(g) at 25 °C is 0.72 eV, 28% under ωB97M-V's 1.00 (which uses the metal's measured sublimation), and optB88-vdW's is near it. So their growth, above all by the precursor alone, may be false or begin too cold. Any metal from the precursor by itself grows at this compound face's rates, though it would soon cover the face, so such growth may be false. In rev-vdW-DF2 CuCl's dose is over 10,000 times its vapour pressure at 50 °C, so it would probably just condense there. The model doesn't let it, so any growth there may be false. At 250 °C in rev-vdW-DF2 the cycles don't settle, but swing, and their mean is given. Such swings need the model's uniform layer, and may not be real. In rev-vdW-DF2 at 200 to 400 °C a dose converts or removes nearly all of the main solid in the one layer within reach, so with a deeper reach it might go on. Near or below the simulated amounts of Cu*, C* and Cl*, DFT's layers rebuild the face or react, so their saturation is unsure, and a real face may go on reacting.", "rev-vdW-DF2": 0.0, "r²SCAN+rVV10": 0.0, "optB88-vdW": 0.0, "RPBE": 0.0}, {"member": "[CuI]3", "note": "For this halide the functionals may err downhill. rev-vdW-DF2's enthalpy of 1/4 [CuI]4(g) → Cu(s) + 1/2 I2(g) at 25 °C is 0.16 eV, 62% under ωB97M-V's 0.42 (which uses the metal's measured sublimation), and optB88-vdW's is near it. So their growth, above all by the precursor alone, may be false or begin too cold. Any metal from the precursor by itself grows at this compound face's rates, though it would soon cover the face, so such growth may be false. In rev-vdW-DF2 CuI's dose is over 10,000 times its vapour pressure at 50 to 175 °C, so it would probably just condense there. The model doesn't let it, so any growth there may be false. Near or below the simulated amounts of Cu* and I*, DFT's layers rebuild the face or react, so their saturation is unsure, and a real face may go on reacting.", "rev-vdW-DF2": 0.0, "r²SCAN+rVV10": 0.0, "optB88-vdW": 0.0, "RPBE": 0.0}], "agreement": {"margin": 25.0, "all methods but RPBE": {"on_each_member's_sign": {"agree": 0, "disagree": 0, "too_close_to_tell": 11}, "on_each_pair's_order": {"agree": 0, "disagree": 0, "too_close_to_tell": 55}}, "all methods": {"on_each_member's_sign": {"agree": 0, "disagree": 0, "too_close_to_tell": 11}, "on_each_pair's_order": {"agree": 0, "disagree": 0, "too_close_to_tell": 55}}, "r²SCAN+rVV10 against rev-vdW-DF2": {"on_each_member's_sign": {"agree": 0, "disagree": 0, "too_close_to_tell": 11}, "on_each_pair's_order": {"agree": 0, "disagree": 0, "too_close_to_tell": 55}, "mean_difference": 0.0, "mean_absolute_difference_as_percent_of_the_mean_size": null, "mean_absolute_difference_in_changes_between_members_as_percent_of_their_mean_size": null}, "optB88-vdW against rev-vdW-DF2": {"on_each_member's_sign": {"agree": 0, "disagree": 0, "too_close_to_tell": 11}, "on_each_pair's_order": {"agree": 0, "disagree": 0, "too_close_to_tell": 55}, "mean_difference": 0.0, "mean_absolute_difference_as_percent_of_the_mean_size": null, "mean_absolute_difference_in_changes_between_members_as_percent_of_their_mean_size": null}, "RPBE against rev-vdW-DF2": {"on_each_member's_sign": {"agree": 0, "disagree": 0, "too_close_to_tell": 11}, "on_each_pair's_order": {"agree": 0, "disagree": 0, "too_close_to_tell": 55}, "mean_difference": 0.0, "mean_absolute_difference_as_percent_of_the_mean_size": null, "mean_absolute_difference_in_changes_between_members_as_percent_of_their_mean_size": null}}}]}